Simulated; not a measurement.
{"formula": "Ca6PdO8", "space_group": "Fm-3m", "property": "orbital make-up of the electronic states", "method": {"name": "r²SCAN, with Löwdin's projections of the states", "program": "our DFT code", "known_error": "In our tests on 61 crystals, our DFT code and VASP agreed within 0.05 eV on a centre and 1 point on a share nine times in ten, but another choice of orbitals often changes a share by 10 to 60% of itself, and typically moves a centre by 0.1 eV, or by 0.3 for an early metal's d and 0.7 for a metal's p."}, "notes": ["Our DFT code projects the states on free atoms' orbitals, made orthogonal by Löwdin's method, and our own script averages over energy, so counts and shares are approximate.", "A shell's centre is the mean energy of the middle 80% of its filled states, over all its element's atoms, and its marks are the means around their 10% and 90% points. Its count includes its share of the bonds, so a formally empty shell has one too.", "What a shell has below the lowest energy that is counted, as in the 2s bands of N, O and F, is left out, so its count can be short.", "Energies are from the valence-band top, and states are counted down to −12 eV. A shell may have gaps between its marks, so its centre is a mean and needn't be a level. Weight in a distant band can pull a mark far out, and the centre too.", "The shares of the highest filled and the lowest empty state are means over any states that are degenerate with them. Those within 0.3 eV can differ, since a flatter band nearby can outweigh that state.", "The rest of the states lies in shells that aren't named, such as most elements' outer s, or in no orbital, as between the atoms. Most metals' empty p shells aren't projected on, so their neighbours' counts and shares take in part of that weight.", "The empty d shell of Ca is projected on for the shares, and not for the counts.", "The d shell of Ca is wide enough to take in part of the neighbours' states, so its weight in the filled states can be too high.", "The remaining notes are on the crystal's structure and ground state.", "In our tests on compounds of Rh, Ir, Pd, Pt or Au with oxygen or a halogen, the gap in r²SCAN was typically 30 to 50% narrower than HSE06's, which may itself be too wide."], "values": {"filled_shells": {"Pd 4d": {"electrons_per_atom": 8.0, "centre_eV": -3.23, "lower_mark_eV": -4.4, "upper_mark_eV": -0.2}, "O 2p": {"electrons_per_atom": 5.3, "centre_eV": -1.74, "lower_mark_eV": -3.6, "upper_mark_eV": -0.7}}, "shares_within_0.3_eV_of_the_valence_band_top_percent": {"O 2p": 60, "Pd 4d": 33, "Ca 3d": 3, "the rest": 3}, "shares_within_0.3_eV_of_the_conduction_band_bottom_percent": {"O 2p": 42, "Pd 4d": 40, "Ca 3d": 7, "the rest": 10}, "shares_of_the_highest_filled_state_percent": {"O 2p": 65, "Pd 4d": 31, "Ca 3d": 2, "the rest": 3}, "shares_of_the_lowest_empty_state_percent": {"Pd 4d": 41, "O 2p": 38, "Ca 3d": 9, "the rest": 12}}, "structure": {"cell": {"a": 9.435}, "sites": [["Ca", "24d", 0, 0.25, 0.25], ["Pd", "4a", 0, 0, 0], ["O", "8c", 0.25, 0.25, 0.25], ["O", "24e", 0.2195, 0, 0]], "relaxed_in": "r²SCAN", "starting_structure": "a guess, made by putting other elements into another crystal's structure, and relaxing or resizing it with learned potentials"}, "ground_state": {"method": "r²SCAN", "program": "our DFT code", "energy_above_hull_meV_per_atom": 0, "magnetic_order": "none"}, "run_times": {"this_property": ["Our DFT code, r²SCAN single point with density of states, 2 runs (15 atoms, 5×5×5 k-mesh, 10×10×10 k-mesh for the density of states): 8 s each on 16 vCPUs (AMD EPYC).", "Of these, the runs added for the analysis of the shells (methods run: r²SCAN) used 2.1 vCPU-minutes.", "Of these, the runs added for the analysis of the band edges (methods run: r²SCAN) used 2.1 vCPU-minutes.", "A calculation may also rest on runs that weren't added for it."]}}